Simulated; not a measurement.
{"formula": "FrLiZnSe2", "space_group": "I-4m2", "property": "band gap", "method": {"name": "HSE06, without phonons or spin–orbit coupling, but for the values that name the coupling", "program": "dft", "known_error": "In our tests on 150 semiconductors to which it gave 1 to 4 eV, HSE06 missed the measured gap by 0.3 eV on average, and was up to about 1 eV too narrow in ionic ones."}, "notes": ["The change that spin–orbit coupling makes to the gap is from HSE06 made self-consistent with it.", "In our tests on 16 gaps under 4 eV, HSE06 with the coupling was 0.2 eV narrower than measured on average, and it can be 1 eV narrower in an ionic crystal.", "The remaining notes are on the crystal's structure and ground state.", "Nearly all the compounds of Fr from which the hull is built are copies of like elements' compounds, so a missing competing phase is likelier than usual."], "structure": {"cell": {"a": 4.198, "c": 14.778}, "sites": [["Fr", "2a", 0, 0, 0], ["Li", "2c", 0, 0.5, 0.25], ["Zn", "2d", 0, 0.5, 0.75], ["Se", "4e", 0, 0, 0.3444]], "relaxed_in": "r²SCAN+rVV10", "starting_structure": "a guess, made by putting other elements into another crystal's structure, with its cell estimated from like compounds, by learned potentials and a fit to DFT's volumes"}, "values": {"band_gap_eV": 2.79, "gap_type": "direct", "valence_top_at": "Γ", "conduction_bottom_at": "Γ", "least_direct_gap_eV": 2.79, "band_gap_with_spin_orbit_eV": 2.61, "least_direct_gap_with_spin_orbit_eV": 2.61}, "ground_state": {"method": "r²SCAN+rVV10", "program": "dft", "energy_above_hull_meV_per_atom": 0, "band_gap_eV": 2.32, "band_gap_with_spin_orbit_eV": 2.17, "magnetic_order": "none"}, "run_times": {"this_property": ["HSE06 single point with band energies (5 atoms, 64 k-points, bands at 1 k-point): 6 s on 16 vCPUs (AMD EPYC).", "HSE06 single point (5 atoms, 32 k-points): 15 s on 16 vCPUs (Intel Xeon).", "HSE06+SOC single point (5 atoms, 32 k-points): 75 s on 16 vCPUs (AMD EPYC).", "Together these used 26 vCPU-minutes."]}}